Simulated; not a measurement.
{"series": "Adsorption of NO on H-ended (100) faces", "what_changes": "the semiconductor", "about": "These values are gathered from the members' own records, and the series may have further members that aren't given here. A pair of members is compared in the methods that have both. The methods disagree on it if two put it in opposite orders, each by more than any stated margin, and it's otherwise too close to tell if one is within that margin. Signs are counted likewise. A percentage is null where the mean size is within the margin. Agreement between methods doesn't show that they're right.", "quantities": [{"quantity": "adsorption energy, in eV", "methods_and_checks": ["Plane-wave PAW DFT, with one adsorbate in a periodic slab's cell. A learned potential proposed the poses, r²SCAN+rVV10 relaxed the best, and the other functionals took its lowest structure, which they relaxed again on metals and left as it was elsewhere, so another form may be lower in them. Each value is for the lowest structure found in which the adsorbate stays whole, counted from the clean slab and the free adsorbate, and is negative for binding. A member that reacted in every start, or in effect in its lowest structure, is missing. Reactions weren't searched for and no barrier was calculated, so a member with no remark on a lower product may be only metastable too. Members can also differ in their cell, as each one's coverage shows, and unlike surfaces in their slab's thickness and in how fully they're ended."], "members": [{"member": "Si(100)-(2×1), with one H on each dimer atom", "note": "0.8 per nm²; no bond to the surface; the search also met a lower product of a reaction, at -1.43 eV in r²SCAN+rVV10; its class is unchecked against measurements", "r²SCAN+rVV10": -0.2, "rev-vdW-DF2": -0.2, "RPBE-D3": -0.14, "HSE06-D3": -0.14, "ωB97M-V": -0.15}, {"member": "Si₀.₅Ge₀.₅(100)-(2×1), with one H on each dimer atom", "note": "0.8 per nm²; no bond to the surface; the search also met a lower product of a reaction, at -1.10 eV in r²SCAN+rVV10; its class is unchecked against measurements", "r²SCAN+rVV10": -0.23, "rev-vdW-DF2": -0.24, "RPBE-D3": -0.18, "HSE06-D3": -0.15, "ωB97M-V": -0.13}, {"member": "Ge(100)-(2×1), with one H on each dimer atom", "note": "0.8 per nm²; no bond to the surface; the search also met a lower product of a reaction, at -0.70 eV in r²SCAN+rVV10; its class is unchecked against measurements", "r²SCAN+rVV10": -0.23, "rev-vdW-DF2": -0.23, "RPBE-D3": -0.18, "HSE06-D3": -0.16, "ωB97M-V": -0.15}], "agreement": {"margin": 0.05, "all methods": {"on_each_member's_sign": {"agree": 3, "disagree": 0}, "on_each_pair's_order": {"agree": 0, "disagree": 0, "too_close_to_tell": 3}}, "rev-vdW-DF2 against r²SCAN+rVV10": {"on_each_member's_sign": {"agree": 3, "disagree": 0}, "on_each_pair's_order": {"agree": 0, "disagree": 0, "too_close_to_tell": 3}, "mean_difference": -0.00333, "mean_absolute_difference_as_percent_of_the_mean_size": 1.5, "mean_absolute_difference_in_changes_between_members_as_percent_of_their_mean_size": null}, "RPBE-D3 against r²SCAN+rVV10": {"on_each_member's_sign": {"agree": 3, "disagree": 0}, "on_each_pair's_order": {"agree": 0, "disagree": 0, "too_close_to_tell": 3}, "mean_difference": 0.0533, "mean_absolute_difference_as_percent_of_the_mean_size": 24.2, "mean_absolute_difference_in_changes_between_members_as_percent_of_their_mean_size": null}, "HSE06-D3 against r²SCAN+rVV10": {"on_each_member's_sign": {"agree": 3, "disagree": 0}, "on_each_pair's_order": {"agree": 0, "disagree": 0, "too_close_to_tell": 3}, "mean_difference": 0.07, "mean_absolute_difference_as_percent_of_the_mean_size": 31.8, "mean_absolute_difference_in_changes_between_members_as_percent_of_their_mean_size": null}, "ωB97M-V against r²SCAN+rVV10": {"on_each_member's_sign": {"agree": 3, "disagree": 0}, "on_each_pair's_order": {"agree": 0, "disagree": 0, "too_close_to_tell": 3}, "mean_difference": 0.0767, "mean_absolute_difference_as_percent_of_the_mean_size": 34.8, "mean_absolute_difference_in_changes_between_members_as_percent_of_their_mean_size": null}}}]}